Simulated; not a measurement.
{"material": "R-3m SrZrN₂(10-14) on R-3m B(01-12)", "family": "junctions of semiconductors and insulators", "design": {"substrate": "B", "film": "SrZrN2", "fit": 1}, "method": "One abrupt interface between two stoichiometric slabs in vacuum, at 0 K, with the film strained to the substrate. Indices are on the axes of each space group's standard setting. Each crystal was relaxed beforehand in r²SCAN+rVV10 in VASP. The learned potential PET-MAD ranked its faces and endings, and with D3 chose the arrangement, and but for magnetic metals and some other magnets set the film's thinning and inner displacements and each slab's far face, which DFT holds as they are. r²SCAN+rVV10 in our DFT code (PAW, 480 eV, dipole correction) relaxed up to 6 Å on each side of the interface, and the same atoms of each slab alone, for up to three pairs of endings. The values are those of the pair with the highest work of separation less the cost of its two cuts, which is the potential's less what the bare slabs gain in DFT. Band edges are those of the unstrained bulk crystals in HSE06, plus any spin–orbit shift from r²SCAN in VASP, lined up by the atoms' potentials in each slab's middle, and followed to the interface along any field there.", "check_against_measurements": {"summary": "The valence offsets were compared with published measurements on 103 pairs, whatever face was measured, and the conduction offsets on 40, many of them derived from measured gaps. They were 0.91 and 0.93 eV off (root mean square). Half of the valence offsets were within 0.38 eV, but 19 missed by over 1 eV, and the worst by 3.9 eV. Sorted afterwards, those with a face that is said to be made neutral by a partly filled plane, or with a warning of a field, did no better than predicting no change, and those with a gap of over 6 eV were about 1.2 eV off. The work and the dipole are unchecked. About a fifth of the library was added after this comparison: most of its magnets, ordered alloys and semimetals, every crystal of over 24 atoms, and those with Pr, Nd or a noble gas.", "properties": {"valence offset": {"bar": "missed, with a mean error in a change of 0.92 eV, against a bar of 0.35 and 1.76 for predicting no change", "least_change_taken_as_resolved": "0.95 eV"}, "conduction offset": {"bar": "missed, with a mean error in a change of 0.70 eV, against a bar of 0.35 and 1.42 for predicting no change", "least_change_taken_as_resolved": "0.95 eV"}}}, "known_limit": "Our DFT code often warns that a k-mesh, which is shifted off Γ, lacks the crystal's symmetry. For 107 bulk crystals with that warning, the HSE06 gaps were within 0.1 eV of VASP's. Its effect on the slabs is untested.", "warnings": ["Nothing tests how far the two crystals would react in time, or whether this interface could be grown. Other faces, endings or oxygen contents can give very different values."], "caution": "Some of these results are doubtful; see the notes after them.", "substrate": {"formula": "B", "space_group": "R-3m", "lattice_lengths_A": [4.896, 4.896, 12.508], "face": "(01-12)", "cells_in_the_ending": 1, "outer_planes_before_relaxing": "B, B₂ at 0.4 Å, B₂ at 1.0 Å, B₂ at 1.6 Å", "hse06_gap_eV": 2.05, "r2scan_rvv10_gap_without_spin_orbit_coupling_eV": 1.59, "spin_orbit_coupling_included": false, "bare_ionisation_energy_eV": 5.42, "bare_electron_affinity_eV": 3.37}, "film": {"formula": "SrZrN2", "space_group": "R-3m", "lattice_lengths_A": [3.37, 3.37, 17.731], "face": "(10-14)", "cells_in_the_ending": 1, "outer_planes_before_relaxing": "SrZrN, N at 0.3 Å, SrZrN at 2.5 Å, N at 2.8 Å", "on_the_relaxed_bare_face": "each element's outermost atom lies at a depth of 0.0 Å for Sr, 0.2 Å for N and 0.4 Å for Zr", "note": "The lattice lengths are the unstrained crystal's, and the bare levels the strained film's.", "hse06_gap_eV": 1.15, "r2scan_rvv10_gap_without_spin_orbit_coupling_eV": 0.6, "spin_orbit_coupling_included": true, "bare_ionisation_energy_eV": 3.67, "bare_electron_affinity_eV": 2.52}, "fit": "2 cells of SrZrN₂(10-14) on 2 of B(01-12), with [1-210] along [20-2-1], in 49.3 Å² and 200 atoms; the film is strained by +4.6% and −1.1% in the plane and −0.4% along its normal", "values": {"valence_offset_eV": -0.87, "conduction_offset_eV": -1.77, "work_of_separation_J_per_m2": 2.61, "shortest_distance_across_A": 1.52, "interface_dipole_eV": -2.62, "alignment": "staggered (type II), with the lower conduction edge in SrZrN₂ and the higher valence edge in B"}, "standard_errors": {"valence_offset_eV": 0.2, "conduction_offset_eV": 0.2, "interface_dipole_eV": 0.2}, "definitions": {"valence_offset_eV": "The film's valence edge less the substrate's.", "conduction_offset_eV": "The film's conduction edge less the substrate's.", "work_of_separation_J_per_m2": "The energy to part the interface into two relaxed slabs, with the film still strained.", "shortest_distance_across_A": "The shortest distance between an atom of the substrate and one of the film.", "interface_dipole_eV": "How far joining raises the film's levels against the substrate's, from where a common vacuum level puts them.", "standard_errors": "Rough allowances for tied endings, a field in a slab, charge in r²SCAN's bands or a semimetal's gap on the k-mesh. They aren't statistical, and leave out the method's own error."}, "search": ["the learned potential PET-MAD, with D3's dispersion, relaxed 32 placings, and has a work of separation of 2.99 J/m² for this one", "B ends, before relaxing and in one cell of its face, in B, B₂ at 0.4 Å, B₂ at 1.0 Å, B₂ at 1.6 Å", "SrZrN₂ ends, before relaxing and in one cell of its face, in SrZrN, N at 0.3 Å, SrZrN at 2.5 Å, N at 2.8 Å"], "other_endings": [], "bonding": "shortest distance across 1.52 Å (N–B, the film's atom first); contacts within 1.17 times their covalent radii and 0.7 Å of both atoms' shortest: N–B 6.1 per nm² at 1.52–1.55 Å, Zr–B 6.1 per nm² at 2.36–3.00 Å, Sr–B 12.2 per nm² at 2.65–2.84 Å", "structure": {"cell_A": [[4.896, 5.037, 0.0], [-4.896, 5.037, 0.0], [0.0, 0.0, 53.76]], "symbols": "B B B B B B B B B B B B B B B B B B B B B B B B B B B B B B B B B B B B B B B B B B B B B B B B B B B B B B B B B B B B B B B B B B B B B B B B B B B B B B B B B B B B B B B B B B B B B B B B B B B B B B B B B B B B B B B B B B B B B B B B N Sr Zr N N Sr Zr N N Sr Zr N N Sr Zr N N Sr Zr N N Sr Zr N N Sr Zr N N Sr Zr N N Sr Zr N N Sr Zr N N Sr Zr N N Sr Zr N N Sr Zr N N Sr Zr N N Sr Zr N N Sr Zr N N Sr Zr N N Sr Zr N N Sr Zr N N Sr Zr N", "substrate_atoms": 120, "positions_from_the_learned_potential_A": [[-2.45, 7.47, 6.63], [3.26, 3.79, 6.98], [1.64, 3.79, 6.98], [-0.88, 7.37, 7.52], [0.88, 2.33, 7.52], [-2.45, 6.41, 7.97], [2.45, 4.8, 8.08], [0.98, 3.83, 8.57], [-0.98, 8.87, 8.57], [1.58, 2.27, 9.2], [-1.58, 7.31, 9.2], [2.45, 3.78, 9.58], [-0.0, 9.85, 9.96], [0.87, 1.28, 10.35], [-0.87, 6.32, 10.34], [1.44, 4.74, 10.99], [3.45, 4.74, 10.99], [0.0, 3.77, 11.44], [-0.0, 7.14, 11.58], [-1.44, 6.17, 12.03], [-3.45, 6.17, 12.03], [4.03, 4.61, 12.69], [0.87, 4.61, 12.69], [-0.0, 6.14, 13.06], [-2.45, 7.15, 13.47], [3.32, 3.64, 13.84], [1.58, 3.64, 13.84], [-1.0, 7.12, 14.5], [1.0, 2.08, 14.5], [-2.45, 6.15, 14.95], [2.45, 4.49, 15.09], [1.0, 3.52, 15.54], [-1.0, 8.55, 15.54], [1.58, 1.95, 16.2], [-1.58, 6.99, 16.2], [2.45, 3.48, 16.57], [-0.0, 9.53, 16.98], [0.87, 0.98, 17.35], [-0.87, 6.02, 17.35], [1.44, 4.46, 18.01], [3.45, 4.46, 18.01], [0.0, 3.49, 18.46], [-0.0, 6.87, 18.6], [-1.44, 5.9, 19.04], [-3.45, 5.9, 19.04], [4.03, 4.31, 19.71], [0.88, 4.31, 19.69], [-0.0, 5.82, 20.06], [-2.41, 6.84, 20.49], [-1.57, 8.37, 20.9], [1.6, 3.33, 20.85], [-0.98, 6.8, 21.54], [1.07, 1.74, 21.51], [-2.4, 5.83, 22.0], [2.43, 4.19, 22.15], [0.94, 3.22, 22.48], [-0.93, 8.31, 22.55], [1.62, 1.71, 23.15], [-1.44, 6.69, 23.29], [2.41, 3.16, 23.7], [2.45, 7.47, 6.63], [-1.64, 3.79, 6.98], [-3.26, 3.79, 6.98], [-0.88, 2.33, 7.52], [0.88, 7.36, 7.52], [2.45, 6.41, 7.97], [-2.45, 4.8, 8.08], [0.98, 8.87, 8.57], [-0.98, 3.83, 8.57], [1.58, 7.3, 9.2], [-1.58, 2.27, 9.2], [-2.45, 3.78, 9.58], [-0.0, 4.81, 9.96], [0.87, 6.32, 10.35], [-0.87, 1.28, 10.34], [-3.45, 4.74, 10.99], [-1.44, 4.74, 10.99], [0.0, 8.8, 11.44], [-0.0, 2.11, 11.58], [3.45, 6.17, 12.03], [1.44, 6.17, 12.03], [-0.87, 4.61, 12.69], [-4.03, 4.61, 12.69], [-0.0, 1.1, 13.06], [2.45, 7.15, 13.47], [-1.58, 3.64, 13.84], [-3.32, 3.64, 13.84], [-1.0, 2.08, 14.5], [1.0, 7.12, 14.5], [2.45, 6.15, 14.95], [-2.45, 4.49, 15.09], [1.0, 8.55, 15.54], [-1.0, 3.52, 15.54], [1.58, 6.99, 16.2], [-1.58, 1.95, 16.2], [-2.45, 3.48, 16.57], [-0.0, 4.49, 16.98], [0.87, 6.02, 17.35], [-0.87, 0.98, 17.35], [-3.45, 4.46, 18.01], [-1.44, 4.46, 18.01], [0.0, 8.52, 18.46], [-0.0, 1.83, 18.6], [3.46, 5.89, 19.03], [1.44, 5.9, 19.02], [-0.87, 4.32, 19.69], [-4.02, 4.34, 19.68], [0.01, 0.79, 20.09], [2.42, 6.84, 20.39], [-1.6, 3.32, 20.82], [1.59, 8.39, 20.82], [-1.03, 1.74, 21.42], [0.95, 6.81, 21.39], [2.42, 5.84, 21.93], [-2.43, 4.18, 22.1], [0.86, 8.32, 22.44], [-0.86, 3.23, 22.38], [1.56, 6.84, 22.93], [-1.69, 1.84, 22.99], [-2.68, 3.18, 23.64], [0.91, 1.91, 46.93], [-1.78, 2.17, 47.13], [-4.08, 4.85, 46.72], [-1.91, 4.73, 46.68], [-4.04, 4.76, 44.65], [0.67, 2.34, 44.48], [-1.82, 4.64, 44.51], [-1.96, 2.47, 44.34], [-1.77, 4.73, 42.24], [-4.38, 4.9, 42.07], [-1.92, 2.39, 42.07], [0.36, 2.56, 41.89], [-1.88, 2.33, 39.82], [-2.04, 5.02, 39.64], [0.41, 2.5, 39.64], [-4.65, 5.2, 39.47], [0.45, 2.44, 37.39], [-2.15, 2.62, 37.21], [-4.6, 5.14, 37.21], [-2.31, 5.32, 37.04], [-4.56, 5.08, 34.96], [0.18, 2.73, 34.78], [-2.27, 5.26, 34.78], [-2.43, 2.91, 34.61], [-2.22, 5.2, 32.53], [0.07, 0.33, 32.36], [-2.38, 2.86, 32.36], [-0.09, 3.03, 32.18], [-2.34, 2.79, 30.1], [-2.5, 5.49, 29.93], [-0.05, 2.97, 29.93], [-0.21, 0.63, 29.75], [-0.03, 2.89, 27.66], [-2.65, 3.09, 27.56], [-0.16, 0.73, 27.56], [-2.78, 5.83, 27.35], [-0.15, 0.37, 25.45], [2.22, 5.67, 25.17], [-0.3, 8.31, 25.18], [-2.8, 3.46, 25.1], [3.36, 4.43, 46.93], [0.67, 4.68, 47.13], [-1.64, 7.37, 46.72], [0.54, 7.25, 46.68], [-1.6, 7.28, 44.65], [3.12, 4.86, 44.48], [0.62, 7.16, 44.51], [0.49, 4.99, 44.34], [0.68, 7.25, 42.24], [-1.93, 7.42, 42.07], [0.52, 4.91, 42.07], [2.81, 5.08, 41.89], [0.56, 4.84, 39.82], [0.41, 7.54, 39.64], [2.86, 5.02, 39.64], [-2.2, 7.72, 39.47], [2.9, 4.96, 37.39], [0.29, 5.14, 37.21], [-2.15, 7.66, 37.21], [0.14, 7.83, 37.04], [-2.11, 7.6, 34.96], [2.63, 5.25, 34.78], [0.18, 7.78, 34.78], [0.02, 5.43, 34.61], [0.22, 7.71, 32.53], [2.51, 2.85, 32.36], [0.07, 5.37, 32.36], [2.36, 5.55, 32.18], [0.11, 5.31, 30.1], [-0.05, 8.01, 29.93], [2.4, 5.49, 29.93], [2.24, 3.15, 29.75], [2.44, 5.44, 27.7], [-0.18, 5.53, 27.45], [2.33, 3.1, 27.52], [-0.36, 8.08, 27.3], [2.36, 3.28, 25.25], [-0.18, 3.08, 24.97], [-2.83, 5.6, 25.16], [-0.75, 6.11, 24.56]], "relaxed_positions_A": [[-2.45, 7.47, 6.63], [3.26, 3.79, 6.98], [1.64, 3.79, 6.98], [-0.88, 7.37, 7.52], [0.88, 2.33, 7.52], [-2.45, 6.41, 7.97], [2.45, 4.8, 8.08], [0.98, 3.83, 8.57], [-0.98, 8.87, 8.57], [1.58, 2.27, 9.2], [-1.58, 7.31, 9.2], [2.45, 3.78, 9.58], [-0.0, 9.85, 9.96], [0.87, 1.28, 10.35], [-0.87, 6.32, 10.34], [1.44, 4.74, 10.99], [3.45, 4.74, 10.99], [0.0, 3.77, 11.44], [0.0, 7.14, 11.58], [-1.44, 6.17, 12.03], [-3.45, 6.17, 12.03], [4.03, 4.61, 12.69], [0.87, 4.61, 12.69], [0.0, 6.14, 13.06], [-2.45, 7.15, 13.47], [3.32, 3.64, 13.84], [1.58, 3.64, 13.84], [-1.0, 7.12, 14.5], [1.0, 2.08, 14.5], [-2.45, 6.15, 14.95], [2.45, 4.49, 15.09], [1.0, 3.52, 15.54], [-1.0, 8.55, 15.54], [1.58, 1.95, 16.2], [-1.58, 6.99, 16.2], [2.45, 3.48, 16.57], [0.0, 9.53, 16.98], [0.87, 0.98, 17.35], [-0.87, 6.02, 17.35], [1.44, 4.46, 18.01], [3.45, 4.46, 18.01], [0.0, 3.49, 18.46], [0.0, 6.87, 18.6], [-1.45, 5.9, 19.05], [-3.45, 5.9, 19.05], [4.03, 4.33, 19.72], [0.88, 4.33, 19.71], [-0.0, 5.86, 20.07], [-2.42, 6.87, 20.52], [-1.58, 8.41, 20.92], [1.59, 3.37, 20.89], [-0.99, 6.84, 21.56], [1.05, 1.78, 21.54], [-2.4, 5.87, 22.01], [2.43, 4.22, 22.18], [0.93, 3.25, 22.53], [-0.93, 8.33, 22.58], [1.6, 1.72, 23.2], [-1.42, 6.72, 23.3], [2.42, 3.16, 23.73], [2.45, 7.47, 6.63], [-1.64, 3.79, 6.98], [-3.26, 3.79, 6.98], [-0.88, 2.33, 7.52], [0.88, 7.36, 7.52], [2.45, 6.41, 7.97], [-2.45, 4.8, 8.08], [0.98, 8.87, 8.57], [-0.98, 3.83, 8.57], [1.58, 7.3, 9.2], [-1.58, 2.27, 9.2], [-2.45, 3.78, 9.58], [-0.0, 4.81, 9.96], [0.87, 6.32, 10.35], [-0.87, 1.28, 10.34], [-3.45, 4.74, 10.99], [-1.44, 4.74, 10.99], [0.0, 8.8, 11.44], [0.0, 2.11, 11.58], [3.45, 6.17, 12.03], [1.44, 6.17, 12.03], [-0.87, 4.61, 12.69], [-4.03, 4.61, 12.69], [0.0, 1.1, 13.06], [2.45, 7.15, 13.47], [-1.58, 3.64, 13.84], [-3.32, 3.64, 13.84], [-1.0, 2.08, 14.5], [1.0, 7.12, 14.5], [2.45, 6.15, 14.95], [-2.45, 4.49, 15.09], [1.0, 8.55, 15.54], [-1.0, 3.52, 15.54], [1.58, 6.99, 16.2], [-1.58, 1.95, 16.2], [-2.45, 3.48, 16.57], [0.0, 4.49, 16.98], [0.87, 6.02, 17.35], [-0.87, 0.98, 17.35], [-3.45, 4.46, 18.01], [-1.44, 4.46, 18.01], [0.0, 8.52, 18.46], [0.0, 1.83, 18.6], [3.46, 5.89, 19.05], [1.44, 5.89, 19.04], [-0.87, 4.34, 19.7], [-4.02, 4.35, 19.69], [0.01, 0.83, 20.09], [2.44, 6.87, 20.43], [-1.59, 3.37, 20.85], [1.59, 8.42, 20.83], [-1.02, 1.78, 21.47], [0.96, 6.84, 21.4], [2.43, 5.86, 21.93], [-2.44, 4.24, 22.12], [0.87, 8.36, 22.47], [-0.91, 3.27, 22.46], [1.62, 6.91, 22.94], [-1.67, 1.82, 23.08], [-2.59, 3.25, 23.61], [0.94, 1.92, 46.99], [-1.75, 2.17, 47.19], [-4.05, 4.85, 46.78], [-1.88, 4.73, 46.74], [-4.01, 4.76, 44.71], [0.7, 2.34, 44.54], [-1.79, 4.65, 44.57], [-1.93, 2.47, 44.39], [-1.74, 4.73, 42.3], [-4.35, 4.91, 42.13], [-1.9, 2.39, 42.13], [0.39, 2.57, 41.95], [-1.85, 2.33, 39.87], [-2.01, 5.02, 39.7], [0.44, 2.51, 39.7], [-4.62, 5.2, 39.52], [0.48, 2.45, 37.44], [-2.13, 2.62, 37.27], [-4.57, 5.14, 37.27], [-2.28, 5.32, 37.09], [-4.53, 5.08, 35.02], [0.21, 2.74, 34.84], [-2.24, 5.26, 34.84], [-2.4, 2.92, 34.67], [-2.2, 5.2, 32.59], [0.1, 0.34, 32.41], [-2.35, 2.86, 32.41], [-0.06, 3.03, 32.24], [-2.31, 2.8, 30.16], [-2.47, 5.49, 29.98], [-0.02, 2.98, 29.99], [-0.18, 0.63, 29.81], [0.02, 2.91, 27.72], [-2.58, 3.09, 27.59], [-0.15, 0.68, 27.61], [-2.75, 5.87, 27.41], [-0.12, 0.37, 25.51], [2.18, 5.65, 25.21], [-0.25, 8.37, 25.25], [-2.77, 3.5, 25.1], [3.39, 4.44, 46.99], [0.7, 4.69, 47.19], [-1.61, 7.37, 46.78], [0.57, 7.25, 46.74], [-1.57, 7.28, 44.71], [3.15, 4.86, 44.54], [0.65, 7.17, 44.57], [0.52, 4.99, 44.39], [0.71, 7.25, 42.3], [-1.9, 7.42, 42.13], [0.55, 4.91, 42.13], [2.84, 5.09, 41.95], [0.59, 4.85, 39.87], [0.44, 7.54, 39.7], [2.89, 5.03, 39.7], [-2.17, 7.72, 39.52], [2.93, 4.96, 37.44], [0.32, 5.14, 37.27], [-2.12, 7.66, 37.27], [0.16, 7.84, 37.09], [-2.08, 7.6, 35.02], [2.66, 5.26, 34.84], [0.21, 7.78, 34.84], [0.05, 5.44, 34.67], [0.25, 7.72, 32.59], [2.54, 2.86, 32.41], [0.1, 5.38, 32.41], [2.39, 5.55, 32.24], [0.14, 5.32, 30.16], [-0.02, 8.01, 29.98], [2.43, 5.49, 29.99], [2.27, 3.15, 29.81], [2.47, 5.47, 27.76], [-0.14, 5.55, 27.52], [2.32, 3.08, 27.58], [-0.31, 8.14, 27.36], [2.39, 3.26, 25.28], [-0.16, 2.99, 25.03], [-2.77, 5.65, 25.21], [-0.7, 6.16, 24.55]], "largest_force_eV_per_A": 0.067}, "notes_on_the_results": {"warnings": ["In r²SCAN's narrower gaps the two crystals' bands overlap, so charge that passes between them may make the offsets too small."]}, "run_times": ["structure search with the learned potential PET-MAD and D3 (200 atoms): 583 s on 16 vCPUs (AMD EPYC).", "r²SCAN+rVV10 potentials and edges of a bulk crystal in our DFT code, 2 runs (4 to 12 atoms): 4 to 5 s each on 16 vCPUs (AMD EPYC).", "HSE06 band edges of a bulk crystal in our DFT code, 2 runs (4 to 12 atoms): 7 to 13 s each on 16 vCPUs (AMD EPYC, Intel Xeon).", "r²SCAN+rVV10 relaxation of a slab in our DFT code, 3 runs (80 to 200 atoms): 86 to 418 s each on 16 vCPUs (Intel Xeon).", "r²SCAN+rVV10 single point of a slab in our DFT code, 3 runs (80 to 200 atoms): 51 to 323 s each on 16 vCPUs (Intel Xeon)."]}